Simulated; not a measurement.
{"reaction": "Ni(EtCp)2 + F → Ni(cyclo[C(CHCH3)CHCHCHCH])(EtCp) + HF", "what": "Abstraction in the gas: F takes H from C.", "abbreviations": {"EtCp": "ethylcyclopentadienyl, C7H9"}, "about": "One reaction of two uncharged molecules in the gas. The first is a precursor for atomic layer or chemical vapour deposition, a fragment of one or the product of its earlier exchanges, and the other a co-reactant, etchant, by-product or radical that it may meet. Such reactions run where doses overlap, and are only analogues of those on a surface. The reaction was listed by rule, so the same pair may react faster in another way, and its molecules may never have been made. Each is taken as a monomer, though some, such as BH3 and many of Al's, dimerise. Formulas show which atoms are joined, and no multiple bonds.", "method": {"program": "PySCF 2.15.1, in Gaussian basis sets with density fitting. Elements beyond Kr have scalar-relativistic core potentials, and lighter ones no relativity.", "search": "The learned potential OrbMol-v2 searched each molecule's shapes, conformers and spins. It sought the path from random guesses with the bonds half made, and by drawing the free molecules together, and followed each saddle down on both sides. Isomers of one complex are taken to interconvert freely.", "structures": "The lowest few forms of each molecule and the lowest path's saddles were relaxed in ωB97X-D3(BJ), in def2-TZVP with def2-SVP on C and H. So were that path's intermediates, and the reactants' complex and the deepest one where the potential binds them by over 34 kJ/mol, in one whole spin. That functional also gave the harmonic vibrations (by finite differences), the dipoles, the Mayer bond orders and the Hirshfeld charges, whose free atoms are spherical, spin-restricted Hartree–Fock ones.", "energies": "Single points on those structures in def2-TZVPD, with no counterpoise correction. ωB97M-V is the main method, and each molecule has the spin that is lowest in it. Open shells are unrestricted, and so is a singlet saddle, pair's complex or molecule with a partly filled d shell, where ωB97X-D3(BJ) finds that lower. Those states were tested for stability only in that functional, from which the others start. The d⁰ molecules of Cr, Ru and Os were tested too, unless a doubt says otherwise, but are taken as open shells only where all four functionals prefer that by 8 kJ/mol or more, since exact exchange favours it. Other singlet molecules are restricted and untested. r²SCAN has no exact exchange, and usually puts barriers too low. Spin–orbit coupling is left out, but for the levels of free O, OH and halogen atoms, which are from separate first-order PBE0 runs in our DFT code.", "thermal_terms": "Ideal gases at 1 bar, of rigid rotors with unscaled harmonic vibrations, each in one conformer. The entropy of modes under about 100 cm⁻¹ is damped by Grimme's formula. All the methods share these terms.", "rates": "Transition-state theory from the free reactants over each saddle, with Eckart's tunnelling. That is in series with their meeting, as hard spheres 5 Å across, and with the products' parting, by detailed balance with such a meeting (or for a single product, with its falling apart at kT/h). They're forward rates, in the limit of high pressure, with any complex in a steady state. An error of 10 kJ/mol changes one eightfold at 300 °C. The shared entropies' error can be tenfold too, and isn't in the spread."}, "known_errors": ["Against measurements on small molecules, ωB97M-V missed three of our five marks. Its reaction enthalpies are off by 7 kJ/mol on average (8%) in 27 cases with no transition metal, which passed, and by 20 (24%) in 14 with one, which missed. Its 16 rates of abstraction are off threefold on average, which passed. Its 12 other rates are off twentyfold, and their changes between like cases by 106%, which missed. The worst are its only two of transition metals: Ti(NMe2)4 with NH3 is ten million times too slow, for no known reason, and Fe(CO)4 with H2, which changes spin, 20,000 times too fast. Its 20 activation energies are off by 7 kJ/mol (42%), which missed. In that order CCSD(T), which lacks that Ti case, is off by 6%, 16%, elevenfold, eightfold and 21%. Four more cases have no calculated rate. Nearly all the rates are of silanes and germanes, and none is of Mo, W, Ru, Rh or Ir, nor of an exchange between centres, a silylation, an addition to an oxo or a transfer of O.", "In 47 random cases with a rate, most of them small, a separate search from other random starts gave one over ten times higher in 1 (2%), by 300,000 times, and over ten times lower in 2.", "DFT refines only the potential's lowest saddle for a stage, unless that fails. "], "molecules": {"Ni(EtCp)2": {"spin": "triplet", "other_spins_over_it_kJ_mol": {"singlet, as one determinant that mixes spins (⟨S²⟩ is 1.01 in ωB97M-V), so the pure spin's gap can be twice this": {"ωB97M-V": 42.8, "PW6B95-D3(BJ)": 38.4, "PBE0-D3(BJ)": 39.2, "r²SCAN-D4": 33.1}}, "reacting_bonds": ["C–H 1.10 Å, order 0.94"], "charges_e": ["Ni +0.22", "C -0.07"], "dipole_D": 0.49, "symmetry_number": 1}, "F": {"spin": "doublet", "dipole_D": 0.0, "symmetry_number": 1}, "Ni(cyclo[C(CHCH3)CHCHCHCH])(EtCp)": {"spin": "doublet", "charges_e": ["Ni +0.18"], "dipole_D": 0.95, "symmetry_number": 1}, "HF": {"spin": "singlet", "reacting_bonds": ["F–H 0.93 Å, order 0.97"], "charges_e": ["F -0.22"], "dipole_D": 1.9, "symmetry_number": 1}}, "reaction_enthalpy_at_298_K_kJ_mol": {"ωB97M-V": -212.6, "PW6B95-D3(BJ)": -214.9, "PBE0-D3(BJ)": -215.9, "r²SCAN-D4": -238.0, "range": "25.4 kJ/mol, 12% of their mean size", "signs": "agree"}, "of_which_zero_point_kJ_mol": -6.6, "reaction_entropy_at_298_K_J_mol_K": 7.2, "ωB97M-V_reaction_free_energy_at_1_bar_kJ_mol": {"100 °C": -215.4, "200 °C": -216.4, "300 °C": -217.5, "400 °C": -218.5}, "paths": [{"whole_spin": "doublet", "tries": 224, "path": "The lowest found. A lower one may exist.", "stages": [{"saddle_between": "the reactants' complex and the products' complex, by descents in DFT", "imaginary_mode_cm-1": "387i", "enthalpy_over_the_free_reactants_at_298_K_kJ_mol": {"ωB97M-V": -159.6, "PW6B95-D3(BJ)": -174.7, "PBE0-D3(BJ)": -180.6, "r²SCAN-D4": -234.8, "range": "75.2 kJ/mol, 40% of their mean size", "signs": "agree"}, "of_which_zero_point_kJ_mol": -4.6, "entropy_at_298_K_J_mol_K": -155.1, "parting": ["C–H 1.22 Å, order 0.67"], "forming": ["F–H 1.39 Å, order 0.28"], "charge_on_the_first_reactants_atoms_e": 0.46, "spin_on_them": 1.03, "structure_Å": "Ni 0.00 0.00 0.00; C 0.80 -0.83 -4.05; H 1.61 -0.73 -4.78; H 1.02 -1.73 -3.45; H -0.14 -1.02 -4.60; C 0.73 0.41 -3.17; H 1.80 0.56 -2.61; H 0.66 1.35 -3.75; C -0.29 0.41 -2.13; C -1.12 -0.69 -1.69; H -1.09 -1.70 -2.10; C -1.94 -0.24 -0.64; H -2.68 -0.83 -0.09; C -1.67 1.17 -0.42; H -2.15 1.80 0.33; C -0.66 1.55 -1.31; H -0.18 2.53 -1.38; C 1.74 -3.31 -0.96; H 1.59 -3.97 -0.09; H 2.32 -3.88 -1.71; H 0.75 -3.09 -1.39; C 2.47 -2.03 -0.58; H 2.72 -1.40 -1.45; H 3.45 -2.27 -0.12; C 1.74 -1.15 0.39; C 0.72 -1.52 1.31; H 0.26 -2.50 1.41; C 0.32 -0.33 2.02; H -0.46 -0.28 2.78; C 1.17 0.75 1.61; H 1.10 1.78 1.95; C 1.99 0.27 0.56; H 2.67 0.81 -0.12; F 3.02 0.69 -1.97"}], "lowest_complexes_found": [{"what": "the reactants' complex", "enthalpy_over_the_free_reactants_at_298_K_kJ_mol": {"ωB97M-V": -204.0, "PW6B95-D3(BJ)": -207.4, "PBE0-D3(BJ)": -210.0, "r²SCAN-D4": -255.5, "range": "51.5 kJ/mol, 23% of their mean size", "signs": "agree"}, "entropy_at_298_K_J_mol_K": -132.0, "parting": ["C–H 1.10 Å, order 0.92"], "forming": ["F–H 2.90 Å, order 0.00"], "other_bonds_between_the_two": ["Ni–F 1.78 Å, order 0.76"], "charge_on_the_first_reactants_atoms_e": 0.34, "spin_on_them": 0.95}]}], "rates": {"°C": [100, 200, 300, 400], "log10_rate_constant_cm3_per_molecule_and_s": {"ωB97M-V": [-9.3, -9.2, -9.2, -9.2], "PW6B95-D3(BJ)": [-9.3, -9.2, -9.2, -9.2], "PBE0-D3(BJ)": [-9.3, -9.2, -9.2, -9.2], "r²SCAN-D4": [-9.3, -9.2, -9.2, -9.2], "range": [0.0, 0.0, 0.0, 0.0]}, "ωB97M-V_log10_chance_per_collision": [0.0, 0.0, 0.0, 0.0], "ωB97M-V_limited_at_300_°C_by": "the reactants' meeting, so this is only a ceiling, and the need to line up can make the real rate far lower", "ωB97M-V_tunnelling_factor_at_the_highest_saddle": [1.0, 1.0, 1.0, 1.0]}, "doubts": ["Some of these results are doubtful; see the notes after them."], "notes_on_the_results": {"doubts": ["Its highest saddle lies below the free reactants in electronic energy, where transition-state theory overstates the rate. No barrier was sought on the way into the complex before it."]}, "run_times": ["search over shapes, conformers and spins, with the learned potential OrbMol-v2, 2 runs (32 to 33 atoms): 119 to 515 s each on 16 vCPUs (AMD EPYC, Intel Xeon).", "ωB97X-D3(BJ) relaxations and vibrations, and single points in four functionals, in PySCF, 2 runs (32 to 33 atoms): 8,956 to 12,787 s each on 16 vCPUs (AMD EPYC, Intel Xeon).", "ωB97X-D3(BJ) relaxations and vibrations, and single points in four functionals, in PySCF, 2 runs (1 to 2 atoms): 7 to 10 s each on 4 vCPUs (AMD EPYC, Intel Xeon).", "search over shapes, conformers and spins, with the learned potential OrbMol-v2 (2 atoms): 12 s on 4 vCPUs (AMD EPYC).", "search for a reaction's path, with the learned potential OrbMol-v2, 2 runs (34 atoms): 1,884 to 2,136 s each on 16 vCPUs (AMD EPYC).", "ωB97X-D3(BJ) saddle search and vibrations, and single points in four functionals, in PySCF (34 atoms): 23,991 s on 16 vCPUs (AMD EPYC).", "ωB97X-D3(BJ) relaxation of a complex, its vibrations, and single points in four functionals, in PySCF (34 atoms): 19,246 s on 16 vCPUs (AMD EPYC)."]}